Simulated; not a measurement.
{"material": "Fdd2 PtF₄(110) on Imma Ca₃GeO(110)", "family": "junctions of semiconductors and insulators", "design": {"substrate": "Ca3GeO", "film": "PtF4", "fit": 1}, "method": "Our DFT code. r²SCAN+rVV10 with PAW at 480 eV and a dipole correction, on two stoichiometric slabs that meet at one interface, in vacuum. A metal's slab is about 12 Å thick, and another's about 18 to 22 Å, or less in the densest crystals. The learned potential PET-MAD, with D3, thins the strained film, relaxes each slab's far face, and searches the placings of a few stored endings. It moves a magnetic metal, and some other magnets, only as a whole, and those thin as a usual metal does. For up to three pairs of endings, DFT then relaxes up to 6 Å on each side of the interface, with the rest of the film rigid, and the same atoms of each slab alone. The values are those of the pair with the highest work of separation less the cost of its two cuts, which is the potential's less what the bare slabs gain in DFT. Band edges are the unstrained bulk crystals' in HSE06, plus spin–orbit shifts from r²SCAN in VASP where an element is as heavy as Cu (in a magnet, only with Se, Br, Te or I). They are lined up by the atoms' potentials in each slab's middle, and followed to the interface along any field there. Where a metal's carriers enter r²SCAN's own bands, they are read just behind the relaxed atoms. The crystals were relaxed once beforehand in VASP's r²SCAN+rVV10, and PET-MAD ranked their faces.", "check_against_measurements": {"summary": "The valence offsets were compared with published measurements on 103 pairs, whatever face was measured, and the conduction offsets on 40, many of them derived from measured gaps. They were 0.91 and 0.93 eV off (root mean square). Half of the valence offsets were within 0.38 eV, but 19 missed by over 1 eV, and the worst by 3.9 eV. Sorted afterwards, those with a face that is said to be made neutral by a partly filled plane, or with a warning of a field, did no better than predicting no change, and those with a gap of over 6 eV were about 1.2 eV off. The work and the dipole are unchecked. About a fifth of the library was added after this comparison: most of its magnets, ordered alloys and semimetals, every crystal of over 24 atoms, and those with Pr, Nd or a noble gas.", "properties": {"valence offset": {"bar": "missed, with a mean error in a change of 0.92 eV, against a bar of 0.35 and 1.76 for predicting no change", "least_change_taken_as_resolved": "0.95 eV"}, "conduction offset": {"bar": "missed, with a mean error in a change of 0.70 eV, against a bar of 0.35 and 1.42 for predicting no change", "least_change_taken_as_resolved": "0.95 eV"}}}, "known_limit": "Our DFT code often warns that a k-mesh, which is shifted off Γ, lacks the crystal's symmetry. For 107 bulk crystals with that warning, the HSE06 gaps were within 0.1 eV of VASP's. Its effect on the slabs is untested.", "no_result": "In the learned potential PET-MAD the two crystals' atoms mix at once, so the search found no abrupt interface.", "run_times": ["r²SCAN+rVV10 potentials and edges of a bulk crystal in our DFT code, 2 runs (10 atoms): 11 to 12 s each on 16 vCPUs (AMD EPYC).", "HSE06 band edges of a bulk crystal in our DFT code, 2 runs (10 atoms): 8 to 19 s each on 16 vCPUs (AMD EPYC)."]}